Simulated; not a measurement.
{"material": "Fm-3m NbN(100) on C2/m As₂Te₃(001)", "family": "metals on semiconductors and insulators", "design": {"substrate": "As2Te3", "film": "NbN", "fit": 1}, "method": "One abrupt interface between two stoichiometric slabs in vacuum, at 0 K, with the film strained to the substrate. Indices are on the axes of each space group's standard setting. Each crystal was relaxed beforehand in r²SCAN+rVV10 in VASP. The learned potential PET-MAD ranked its faces and endings, and with D3 chose the arrangement, and but for magnetic metals and some other magnets set the film's thinning and inner displacements and each slab's far face, which DFT holds as they are. r²SCAN+rVV10 in our DFT code (PAW, 480 eV, dipole correction) relaxed up to 6 Å on each side of the interface, and the same atoms of each slab alone, for up to three pairs of endings. The values are those of the pair with the highest work of separation less the cost of its two cuts, which is the potential's less what the bare slabs gain in DFT. Band edges are those of the unstrained bulk crystals in HSE06, plus any spin–orbit shift from r²SCAN in VASP, lined up by the atoms' potentials in each slab's middle, and followed to the interface along any field there.", "check_against_measurements": {"summary": "The barriers were compared with published measurements on 249 pairs, whatever face was measured and with a pair's two barriers related by its measured gap, and were 0.45 eV off for electrons and 0.53 for holes (root mean square), with the largest misses on wide gaps. Their differences between two substrates under one metal beat predicting none, though for electrons only narrowly without the gaps of over 5 eV, but those between two metals on one substrate didn't: they were 0.44 eV off against 0.38, though 70% of those measured at 0.2 eV or more had the right sign. The works were compared with those of 62 pairs, mostly from liquid drops on ceramics or glass and then raised by 28% (the median by which the solid metals' calculated surface energies exceed their liquids' measured surface tensions), and were 0.76 J/m² too high on average, most of all on nitrides, SiC and diamond, and their differences were worse than predicting none (1.04 against 0.54 J/m²). The dipole is unchecked. Where two metals' barriers were calculated to differ by 0.65 eV or more, the measured difference was typically a third of that, so a ranking of metals is the calculation's, and may not hold in real contacts. The 25 electron barriers that were calculated at 0.6 eV or less, with 1.5 eV or more for holes, were 0.5 eV too low on average. About a fifth of the library was added after this comparison: most of its magnets, ordered alloys and semimetals, every crystal of over 24 atoms, and those with Pr, Nd or a noble gas. Eleven electron barriers with those metals, seven of them Cr's, were then 0.77 eV off, or 0.43 without Cr on BN, which was 2.2 eV too low. Three more were stopped unfinished.", "properties": {"electron barrier": {"bar": "missed, with an error in a change of substrate of 0.63 eV, against a bar of 0.40 and 1.31 for predicting no change", "least_change_taken_as_resolved": "0.65 eV"}, "hole barrier": {"bar": "missed, with an error in a change of substrate of 0.80 eV, against a bar of 0.40 and 1.71 for predicting no change", "least_change_taken_as_resolved": "0.8 eV"}}, "failed": {"a barrier's change between two metals on one substrate": "an error of 0.44 eV, against a bar of 0.40 and 0.38 for predicting no change", "work of separation": "an error in a change of 1.04 J/m², against a bar of 0.45 and 0.54 for predicting no change"}}, "known_limit": "Against measurements of liquid metals on crystals with a gap, this method's works of separation did worse than predicting no change. They are those of ideal, clean faces, and can be many times the measured ones, above all on diamond, SiC and nitrides. Our DFT code often warns that a k-mesh, which is shifted off Γ, lacks the crystal's symmetry. For 107 bulk crystals with that warning, the HSE06 gaps were within 0.1 eV of VASP's. Its effect on the slabs is untested.", "warnings": ["Spin–orbit coupling may close or invert As₂Te₃'s gap, which these edges don't allow for, so they may be out by a few tenths of an eV.", "Nothing tests how far the two crystals would react in time, or whether this interface could be grown. Other faces, endings or oxygen contents can give very different values."], "caution": "Some of these results are doubtful; see the notes after them.", "substrate": {"formula": "As2Te3", "space_group": "C2/m", "lattice_lengths_A": [14.653, 4.022, 10.022], "face": "(001)", "cells_in_the_ending": 1, "outer_planes_before_relaxing": "As, Te at 1.0 Å, Te at 1.5 Å, As at 3.0 Å", "on_the_relaxed_bare_face": "each element's outermost atom lies at a depth of 0.0 Å for As and 0.8 Å for Te", "hse06_gap_eV": 0.67, "r2scan_rvv10_gap_without_spin_orbit_coupling_eV": 0.57, "spin_orbit_coupling_included": true, "bare_ionisation_energy_eV": 4.89, "bare_electron_affinity_eV": 4.23}, "film": {"formula": "NbN", "space_group": "Fm-3m", "lattice_lengths_A": [4.404, 4.404, 4.404], "face": "(100)", "cells_in_the_ending": 1, "outer_planes_before_relaxing": "NbN, NbN at 2.2 Å", "on_the_relaxed_bare_face": "each element's outermost atom lies at a depth of 0.0 Å for N and 0.4 Å for Nb", "note": "The lattice lengths are the unstrained crystal's, and the bare levels the strained film's.", "bare_work_function_eV": 3.06}, "fit": "12 cells of NbN(100) on 4 of As₂Te₃(001), with [011] along [130], in 117.9 Å² and 264 atoms; the film is strained by +3.8% and −2.4% in the plane and +0.1% along its normal", "values": {"electron_barrier_eV": 0.24, "hole_barrier_eV": 0.42, "work_of_separation_J_per_m2": 1.27, "shortest_distance_across_A": 2.72, "interface_dipole_eV": -1.41}, "standard_errors": {}, "definitions": {"electron_barrier_eV": "The substrate's conduction edge less the Fermi level.", "hole_barrier_eV": "The Fermi level less the substrate's valence edge.", "work_of_separation_J_per_m2": "The energy to part the interface into two relaxed slabs, with the film still strained.", "shortest_distance_across_A": "The shortest distance between an atom of the substrate and one of the film.", "interface_dipole_eV": "How far joining raises the film's levels against the substrate's, from where a common vacuum level puts them."}, "search": ["the learned potential PET-MAD, with D3's dispersion, relaxed 32 placings, and has a work of separation of 1.43 J/m² for this one", "As₂Te₃ ends, before relaxing and in one cell of its face, in As, Te at 1.0 Å, Te at 1.5 Å, As at 3.0 Å", "NbN ends, before relaxing and in one cell of its face, in NbN, NbN at 2.2 Å"], "other_endings": [], "bonding": "shortest distance across 2.72 Å (Nb–As, the film's atom first); contacts within 1.17 times their covalent radii and 0.7 Å of both atoms' shortest: Nb–As 3.4 per nm² at 2.72–2.76 Å, Nb–Te 6.8 per nm² at 2.89–3.05 Å", "structure": {"cell_A": [[-6.032, 7.327, 0.0], [-10.054, -7.327, 0.0], [0.0, 0.0, 56.0]], "symbols": "As Te Te As Te Te As Te Te As As Te Te As Te Te As Te Te As As Te Te As Te Te As Te Te As As Te Te As Te Te As Te Te As As Te Te As Te Te As Te Te As As Te Te As Te Te As Te Te As As Te Te As Te Te As Te Te As As Te Te As Te Te As Te Te As As Te Te As Te Te As Te Te As As Te Te As Te Te As Te Te As As Te Te As Te Te As Te Te As As Te Te As Te Te As Te Te As Nb N Nb N Nb N Nb N Nb N Nb N Nb N Nb N Nb N Nb N Nb N Nb N Nb N Nb N Nb N Nb N Nb N Nb N Nb N Nb N Nb N Nb N Nb N Nb N Nb N Nb N Nb N Nb N Nb N Nb N Nb N Nb N Nb N Nb N Nb N Nb N Nb N Nb N Nb N Nb N Nb N Nb N Nb N Nb N Nb N Nb N Nb N Nb N Nb N Nb N Nb N Nb N Nb N Nb N Nb N Nb N Nb N Nb N Nb N Nb N Nb N Nb N Nb N Nb N Nb N Nb N Nb N Nb N Nb N Nb N Nb N Nb N", "substrate_atoms": 120, "positions_from_the_learned_potential_A": [[-4.01, -0.35, 7.06], [-12.06, 2.1, 7.91], [-6.02, -1.42, 8.5], [-10.06, 1.3, 9.87], [-10.05, 3.81, 10.97], [-12.07, 0.3, 11.63], [-12.06, 2.82, 12.72], [-6.03, -1.88, 14.18], [-10.05, 1.92, 14.65], [-10.05, 4.35, 15.68], [-12.06, 0.54, 16.93], [-6.03, -4.35, 17.96], [-6.03, -0.54, 18.43], [-10.05, 2.07, 19.89], [-4.02, -2.72, 20.98], [-12.06, 1.1, 21.63], [-6.03, -3.69, 22.71], [-6.03, -1.07, 24.17], [-10.05, 2.73, 24.64], [-4.02, -2.16, 25.67], [-12.06, 1.35, 26.92], [-6.03, -3.54, 27.95], [-10.05, 0.26, 28.42], [-10.05, 2.88, 29.88], [-3.97, -1.84, 30.66], [-12.02, 2.14, 31.73], [-5.99, -2.58, 32.41], [-4.85, 0.99, 34.99], [-9.9, 2.26, 35.04], [-3.12, -1.02, 35.14], [-6.02, 6.98, 7.06], [-8.04, 2.1, 7.91], [-2.0, -1.42, 8.5], [-6.04, 1.3, 9.87], [-6.03, 3.81, 10.97], [-8.04, 0.3, 11.63], [-8.04, 2.82, 12.72], [-8.04, 5.44, 14.18], [-6.03, 1.92, 14.65], [-6.03, 4.35, 15.68], [-8.04, 0.54, 16.93], [-8.04, 2.98, 17.96], [-2.01, -0.54, 18.43], [-6.03, 2.07, 19.89], [-6.03, 4.61, 20.98], [-8.04, 1.1, 21.63], [-8.04, 3.63, 22.71], [-2.01, -1.07, 24.17], [-6.03, 2.73, 24.64], [-6.03, 5.16, 25.67], [-8.04, 1.35, 26.92], [-8.04, 3.79, 27.95], [-6.03, 0.26, 28.42], [-6.03, 2.88, 29.88], [-6.09, 5.36, 31.12], [-8.04, 1.95, 31.64], [-8.17, 4.49, 32.57], [-0.68, 0.32, 34.99], [-6.82, 3.73, 35.07], [-4.9, 5.68, 35.18], [-12.05, -0.35, 7.06], [-4.02, 2.1, 7.91], [-14.06, -1.42, 8.5], [-2.01, 1.3, 9.87], [-12.06, -3.52, 10.97], [-4.02, 0.3, 11.63], [-4.02, 2.82, 12.72], [-14.08, -1.88, 14.18], [-2.01, 1.92, 14.65], [-12.06, -2.97, 15.68], [-4.02, 0.54, 16.93], [-4.02, 2.98, 17.96], [-14.08, -0.54, 18.43], [-2.01, 2.07, 19.89], [-12.06, -2.72, 20.98], [-4.02, 1.1, 21.63], [-4.02, 3.63, 22.71], [-14.08, -1.07, 24.17], [-12.06, -4.6, 24.64], [-12.06, -2.16, 25.67], [-4.02, 1.35, 26.92], [-4.02, 3.79, 27.95], [-2.01, 0.26, 28.42], [-12.06, -4.44, 29.88], [-12.17, -2.05, 31.57], [-3.99, 1.76, 31.47], [-4.14, 4.14, 32.93], [-12.15, -0.01, 35.02], [-12.42, -4.23, 34.87], [-10.11, -1.73, 35.24], [-8.03, -0.35, 7.06], [-10.05, -5.22, 7.91], [-10.04, -1.42, 8.5], [-14.08, 1.3, 9.87], [-8.04, -3.52, 10.97], [-10.06, -7.03, 11.63], [-10.05, -4.5, 12.72], [-10.05, -1.88, 14.18], [-8.04, -5.41, 14.65], [-8.04, -2.97, 15.68], [-10.05, -6.78, 16.93], [-10.05, -4.35, 17.96], [-10.05, -0.54, 18.43], [-8.04, -5.25, 19.89], [-8.04, -2.72, 20.98], [-10.05, -6.23, 21.63], [-10.05, -3.69, 22.71], [-10.05, -1.07, 24.17], [-8.04, -4.6, 24.64], [-8.04, -2.16, 25.67], [-10.05, -5.97, 26.92], [-10.05, -3.54, 27.95], [-14.08, 0.26, 28.42], [-8.04, -4.44, 29.88], [-8.31, -1.96, 31.17], [-10.07, -5.67, 31.38], [-10.25, -3.28, 33.28], [-7.76, -0.46, 34.99], [-8.02, -4.64, 35.0], [-5.76, -3.16, 35.21], [-12.42, -1.97, 48.66], [-12.67, -4.11, 48.94], [-12.67, -4.11, 46.75], [-12.42, -1.97, 46.56], [-12.43, -1.97, 44.4], [-12.68, -4.11, 44.4], [-12.5, -4.08, 42.26], [-12.59, -1.94, 42.22], [-12.24, -2.0, 40.02], [-2.71, 3.23, 40.03], [-12.49, -4.13, 37.85], [-12.44, -1.99, 37.85], [-9.91, -0.14, 48.66], [-10.16, -2.27, 48.94], [-10.16, -2.28, 46.75], [-9.91, -0.14, 46.56], [-9.92, -0.14, 44.4], [-10.17, -2.28, 44.4], [-10.31, -2.25, 42.24], [-9.72, -0.17, 42.24], [-10.07, -0.14, 40.04], [-10.01, -2.31, 40.06], [-10.2, -2.26, 37.89], [-9.88, -0.13, 37.88], [-7.39, 1.7, 48.66], [-7.65, -0.44, 48.94], [-7.64, -0.45, 46.75], [-7.39, 1.69, 46.56], [-7.4, 1.69, 44.4], [-7.66, -0.45, 44.4], [-7.46, -0.42, 42.25], [-7.56, 1.73, 42.23], [-7.21, 1.66, 40.02], [-7.75, -0.43, 40.05], [-7.49, -0.47, 37.85], [-7.38, 1.68, 37.85], [-4.88, 3.53, 48.66], [-5.13, 1.39, 48.94], [-5.13, 1.39, 46.75], [-4.88, 3.52, 46.56], [-4.89, 3.52, 44.4], [-5.14, 1.39, 44.4], [-5.28, 1.41, 42.24], [-4.69, 3.49, 42.22], [-5.03, 3.52, 40.01], [-4.98, 1.35, 40.06], [-5.13, 1.35, 37.87], [-4.82, 3.49, 37.84], [-14.43, 0.47, 48.66], [-14.68, -1.66, 48.94], [-14.68, -1.67, 46.75], [-14.43, 0.47, 46.56], [-14.44, 0.47, 44.4], [-14.69, -1.67, 44.4], [-4.8, 5.67, 42.21], [-14.25, 0.41, 42.21], [-14.59, 0.43, 39.99], [-14.53, -1.72, 40.04], [-4.76, 5.65, 37.9], [-14.44, 0.44, 37.83], [-11.92, 2.31, 48.66], [-12.17, 0.17, 48.94], [-12.17, 0.16, 46.75], [-11.92, 2.3, 46.56], [-11.93, 2.3, 44.4], [-12.18, 0.16, 44.4], [-11.98, 0.13, 42.21], [-12.09, 2.31, 42.22], [-11.77, 2.25, 40.02], [-12.33, 0.17, 40.04], [-12.07, 0.12, 37.9], [-12.0, 2.27, 37.86], [-9.41, 4.14, 48.66], [-9.66, 2.0, 48.94], [-9.65, 2.0, 46.75], [-9.4, 4.13, 46.56], [-9.42, 4.13, 44.4], [-9.67, 2.0, 44.4], [-9.83, 2.01, 42.2], [-9.22, 4.07, 42.23], [-9.57, 4.11, 40.03], [-9.5, 1.94, 40.04], [-9.82, 2.02, 37.91], [-9.44, 4.12, 37.86], [-6.89, 5.97, 48.66], [-7.14, 3.83, 48.94], [-7.14, 3.83, 46.75], [-6.89, 5.96, 46.56], [-6.9, 5.96, 44.4], [-7.15, 3.83, 44.4], [-6.95, 3.8, 42.21], [-7.06, 5.97, 42.22], [-6.74, 5.91, 40.01], [-7.3, 3.83, 40.04], [-7.0, 3.78, 37.91], [-6.96, 5.93, 37.86], [-10.41, -4.41, 48.66], [-10.66, -6.55, 48.94], [-10.66, -6.55, 46.75], [-10.41, -4.42, 46.56], [-10.42, -4.41, 44.4], [-10.67, -6.55, 44.4], [-10.48, -6.6, 42.28], [-10.39, -4.43, 42.12], [-10.51, -4.42, 39.86], [-0.66, 0.75, 40.09], [-0.61, 0.72, 37.88], [-10.4, -4.43, 37.66], [-7.9, -2.58, 48.66], [-8.15, -4.72, 48.94], [-8.14, -4.72, 46.75], [-7.89, -2.58, 46.56], [-7.91, -2.58, 44.4], [-8.16, -4.72, 44.4], [-8.3, -4.77, 42.28], [-7.88, -2.59, 42.23], [-7.8, -2.56, 39.95], [-8.16, -4.74, 40.04], [-8.33, -4.73, 37.86], [-7.94, -2.6, 37.8], [-5.38, -0.75, 48.66], [-5.63, -2.88, 48.94], [-5.63, -2.89, 46.75], [-5.38, -0.75, 46.56], [-5.39, -0.75, 44.4], [-5.64, -2.89, 44.4], [-5.45, -2.94, 42.28], [-5.36, -0.76, 42.14], [-5.49, -0.75, 39.89], [-5.7, -2.91, 40.1], [-5.67, -2.91, 37.9], [-5.39, -0.79, 37.69], [-2.87, 1.08, 48.66], [-3.12, -1.05, 48.94], [-3.12, -1.06, 46.75], [-2.87, 1.08, 46.56], [-2.88, 1.08, 44.4], [-3.13, -1.06, 44.4], [-3.26, -1.11, 42.27], [-2.85, 1.07, 42.23], [-2.76, 1.1, 39.93], [-3.13, -1.06, 40.04], [-3.3, -1.08, 37.85], [-2.87, 1.06, 37.79]], "relaxed_positions_A": [[-4.01, -0.35, 7.06], [-12.06, 2.1, 7.91], [-6.02, -1.42, 8.5], [-10.06, 1.3, 9.87], [-10.05, 3.81, 10.97], [-12.07, 0.3, 11.63], [-12.06, 2.82, 12.72], [-6.03, -1.88, 14.18], [-10.05, 1.92, 14.65], [-10.05, 4.35, 15.68], [-12.06, 0.54, 16.93], [-6.03, -4.35, 17.96], [-6.03, -0.54, 18.43], [-10.05, 2.07, 19.89], [-4.02, -2.72, 20.98], [-12.06, 1.1, 21.63], [-6.03, -3.69, 22.71], [-6.03, -1.07, 24.17], [-10.05, 2.73, 24.64], [-4.02, -2.16, 25.67], [-12.06, 1.35, 26.92], [-6.03, -3.54, 27.95], [-10.05, 0.26, 28.42], [-10.05, 2.88, 29.88], [-3.96, -1.85, 30.73], [-12.05, 2.23, 31.76], [-6.05, -2.5, 32.37], [-4.59, 1.0, 35.04], [-9.86, 2.16, 35.09], [-2.94, -1.07, 35.17], [-6.02, 6.98, 7.06], [-8.04, 2.1, 7.91], [-2.0, -1.42, 8.5], [-6.04, 1.3, 9.87], [-6.03, 3.81, 10.97], [-8.04, 0.3, 11.63], [-8.04, 2.82, 12.72], [-8.04, 5.44, 14.18], [-6.03, 1.92, 14.65], [-6.03, 4.35, 15.68], [-8.04, 0.54, 16.93], [-8.04, 2.98, 17.96], [-2.01, -0.54, 18.43], [-6.03, 2.07, 19.89], [-6.03, 4.61, 20.98], [-8.04, 1.1, 21.63], [-8.04, 3.63, 22.71], [-2.01, -1.07, 24.17], [-6.03, 2.73, 24.64], [-6.03, 5.16, 25.67], [-8.04, 1.35, 26.92], [-8.04, 3.79, 27.95], [-6.03, 0.26, 28.42], [-6.03, 2.88, 29.88], [-6.07, 5.34, 31.15], [-8.02, 1.93, 31.64], [-8.1, 4.42, 32.67], [-0.58, 0.34, 35.05], [-6.59, 3.63, 35.07], [-4.86, 5.63, 35.2], [-12.05, -0.35, 7.06], [-4.02, 2.1, 7.91], [-14.06, -1.42, 8.5], [-2.01, 1.3, 9.87], [-12.06, -3.52, 10.97], [-4.02, 0.3, 11.63], [-4.02, 2.82, 12.72], [-14.08, -1.88, 14.18], [-2.01, 1.92, 14.65], [-12.06, -2.97, 15.68], [-4.02, 0.54, 16.93], [-4.02, 2.98, 17.96], [-14.08, -0.54, 18.43], [-2.01, 2.07, 19.89], [-12.06, -2.72, 20.98], [-4.02, 1.1, 21.63], [-4.02, 3.63, 22.71], [-14.08, -1.07, 24.17], [-12.06, -4.6, 24.64], [-12.06, -2.16, 25.67], [-4.02, 1.35, 26.92], [-4.02, 3.79, 27.95], [-2.01, 0.26, 28.42], [-12.06, -4.44, 29.88], [-12.04, -2.08, 31.48], [-3.99, 1.76, 31.49], [-4.01, 4.18, 32.87], [-11.79, -0.01, 35.06], [-12.26, -4.2, 34.85], [-9.81, -1.77, 35.32], [-8.03, -0.35, 7.06], [-10.05, -5.22, 7.91], [-10.04, -1.42, 8.5], [-14.08, 1.3, 9.87], [-8.04, -3.52, 10.97], [-10.06, -7.03, 11.63], [-10.05, -4.5, 12.72], [-10.05, -1.88, 14.18], [-8.04, -5.41, 14.65], [-8.04, -2.97, 15.68], [-10.05, -6.78, 16.93], [-10.05, -4.35, 17.96], [-10.05, -0.54, 18.43], [-8.04, -5.25, 19.89], [-8.04, -2.72, 20.98], [-10.05, -6.23, 21.63], [-10.05, -3.69, 22.71], [-10.05, -1.07, 24.17], [-8.04, -4.6, 24.64], [-8.04, -2.16, 25.67], [-10.05, -5.97, 26.92], [-10.05, -3.54, 27.95], [-14.08, 0.26, 28.42], [-8.04, -4.44, 29.88], [-8.24, -1.91, 30.9], [-10.06, -5.66, 31.39], [-10.07, -3.31, 33.37], [-7.49, -0.46, 35.04], [-7.93, -4.66, 35.0], [-5.7, -3.12, 35.21], [-12.34, -2.0, 48.76], [-12.59, -4.14, 49.04], [-12.58, -4.14, 46.85], [-12.33, -2.01, 46.66], [-12.35, -2.0, 44.5], [-12.6, -4.14, 44.5], [-12.38, -4.15, 42.37], [-12.43, -1.99, 42.31], [-12.12, -2.0, 40.07], [-2.55, 3.2, 40.09], [-12.31, -4.11, 37.9], [-12.32, -2.02, 37.88], [-9.82, -0.17, 48.76], [-10.07, -2.31, 49.04], [-10.07, -2.31, 46.85], [-9.82, -0.17, 46.66], [-9.83, -0.17, 44.5], [-10.08, -2.31, 44.5], [-10.15, -2.28, 42.34], [-9.6, -0.2, 42.31], [-9.97, -0.19, 40.11], [-9.88, -2.37, 40.16], [-10.06, -2.3, 37.97], [-9.71, -0.17, 38.0], [-7.31, 1.66, 48.76], [-7.56, -0.47, 49.04], [-7.56, -0.48, 46.85], [-7.31, 1.66, 46.66], [-7.32, 1.66, 44.5], [-7.57, -0.48, 44.5], [-7.34, -0.47, 42.36], [-7.41, 1.7, 42.35], [-7.08, 1.63, 40.14], [-7.62, -0.46, 40.14], [-7.3, -0.48, 37.93], [-7.23, 1.64, 37.96], [-4.8, 3.5, 48.76], [-5.05, 1.36, 49.04], [-5.04, 1.35, 46.85], [-4.79, 3.49, 46.66], [-4.81, 3.49, 44.5], [-5.06, 1.35, 44.5], [-5.12, 1.36, 42.33], [-4.57, 3.44, 42.28], [-4.91, 3.48, 40.06], [-4.83, 1.32, 40.13], [-4.99, 1.32, 37.93], [-4.61, 3.45, 37.92], [-14.35, 0.44, 48.76], [-14.6, -1.69, 49.04], [-14.59, -1.7, 46.85], [-14.34, 0.44, 46.66], [-14.36, 0.44, 44.5], [-14.61, -1.7, 44.5], [-4.69, 5.59, 42.31], [-14.19, 0.35, 42.28], [-14.49, 0.41, 40.02], [-14.41, -1.76, 40.15], [-4.65, 5.61, 37.96], [-14.28, 0.4, 37.84], [-11.83, 2.27, 48.76], [-12.08, 0.14, 49.04], [-12.08, 0.13, 46.85], [-11.83, 2.27, 46.66], [-11.84, 2.27, 44.5], [-12.1, 0.13, 44.5], [-11.88, 0.1, 42.33], [-12.0, 2.26, 42.3], [-11.67, 2.2, 40.08], [-12.25, 0.14, 40.17], [-11.94, 0.07, 37.99], [-11.9, 2.24, 37.95], [-9.32, 4.11, 48.76], [-9.57, 1.97, 49.04], [-9.57, 1.96, 46.85], [-9.32, 4.1, 46.66], [-9.33, 4.1, 44.5], [-9.58, 1.97, 44.5], [-9.72, 1.95, 42.33], [-9.15, 4.02, 42.28], [-9.47, 4.05, 40.05], [-9.39, 1.89, 40.18], [-9.7, 2.0, 38.0], [-9.26, 4.05, 37.86], [-6.81, 5.94, 48.76], [-7.06, 3.8, 49.04], [-7.05, 3.8, 46.85], [-6.8, 5.93, 46.66], [-6.82, 5.93, 44.5], [-7.07, 3.8, 44.5], [-6.82, 3.78, 42.33], [-6.96, 5.93, 42.31], [-6.64, 5.86, 40.11], [-7.21, 3.78, 40.15], [-6.82, 3.74, 37.99], [-6.87, 5.89, 37.96], [-10.33, -4.44, 48.76], [-10.58, -6.58, 49.04], [-10.57, -6.58, 46.85], [-10.32, -4.45, 46.66], [-10.34, -4.45, 44.5], [-10.59, -6.58, 44.5], [-10.38, -6.66, 42.4], [-10.29, -4.48, 42.19], [-10.33, -4.47, 39.92], [-0.54, 0.7, 40.2], [-0.45, 0.67, 37.95], [-10.25, -4.47, 37.67], [-7.81, -2.61, 48.76], [-8.06, -4.75, 49.04], [-8.06, -4.75, 46.85], [-7.81, -2.62, 46.66], [-7.82, -2.61, 44.5], [-8.07, -4.75, 44.5], [-8.2, -4.83, 42.36], [-7.78, -2.64, 42.34], [-7.65, -2.59, 40.08], [-8.02, -4.77, 40.1], [-8.22, -4.8, 37.91], [-7.79, -2.63, 37.96], [-5.3, -0.78, 48.76], [-5.55, -2.92, 49.04], [-5.55, -2.92, 46.85], [-5.3, -0.78, 46.66], [-5.31, -0.78, 44.5], [-5.56, -2.92, 44.5], [-5.35, -3.01, 42.4], [-5.25, -0.83, 42.2], [-5.34, -0.78, 39.95], [-5.58, -2.95, 40.2], [-5.51, -2.96, 37.93], [-5.21, -0.82, 37.72], [-2.79, 1.05, 48.76], [-3.04, -1.08, 49.04], [-3.03, -1.09, 46.85], [-2.78, 1.05, 46.66], [-2.79, 1.05, 44.5], [-3.05, -1.09, 44.5], [-3.17, -1.17, 42.37], [-2.76, 1.02, 42.33], [-2.61, 1.06, 40.07], [-3.01, -1.1, 40.11], [-3.16, -1.21, 37.9], [-2.73, 1.02, 37.98]], "largest_force_eV_per_A": 0.103}, "notes_on_the_results": {"warnings": ["The joined cell has rearranged, moving an atom of As in As₂Te₃ by 3.0 Å, and another search could end elsewhere.", "The crystals have begun to react or mix, and the values include that. These atoms have lost at least half of their shortest bonds to their own crystal, and are bonded to the other: 3 Te of As₂Te₃ (from As to Nb)."]}, "run_times": ["structure search with the learned potential PET-MAD and D3 (264 atoms): 554 s on 16 vCPUs (AMD EPYC).", "r²SCAN+rVV10 potentials and edges of a bulk crystal in our DFT code (10 atoms): 6 s on 16 vCPUs (AMD EPYC).", "HSE06 band edges of a bulk crystal in our DFT code (10 atoms): 19 s on 16 vCPUs (AMD EPYC).", "r²SCAN+rVV10 relaxation of a slab in our DFT code, 6 runs (120 to 264 atoms): 190 to 3,835 s each on 16 vCPUs (AMD EPYC, Intel Xeon).", "r²SCAN+rVV10 single point of a slab in our DFT code (264 atoms): 1,189 s on 60 vCPUs (Intel Xeon).", "r²SCAN+rVV10 single point of a slab in our DFT code, 2 runs (120 to 144 atoms): 186 to 274 s each on 16 vCPUs (AMD EPYC)."]}